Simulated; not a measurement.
{"formula": "Sr2Zr3O8", "space_group": "C2/m", "property": "effective masses", "method": {"name": "r²SCAN without spin–orbit coupling or phonons, as the bare bands' conductivity masses, averaged over each edge's carriers at 300 K", "program": "The DFT code and BoltzTraP2 26.3.1", "known_error": "In our tests against HSE06 with spin–orbit coupling, r²SCAN's mean masses were 8% off for the electrons of 12 semiconductors and 13% off for the holes of nine, which were mostly too light."}, "notes": ["A carrier's mass is the harmonic mean over directions.", "The distance to the next band is the least at one k-point, among the states within 0.1 eV of the edge.", "Coordinates of k are in the reciprocal axes of the conventional cell.", "The remaining notes are on the crystal's structure and ground state.", "The gap in r²SCAN is typically 20 to 30% too narrow, by our tests."], "structure": {"cell": {"a": 11.857, "b": 6.581, "c": 5.492, "beta": 110.93}, "sites": [["Sr", "4i", 0.2801, 0, 0.842], ["Zr", "2a", 0, 0, 0], ["Zr", "4h", 0, 0.2631, 0.5], ["O", "4i", 0.0966, 0, 0.4079], ["O", "4i", 0.3972, 0, 0.5465], ["O", "8j", 0.1037, 0.2163, 0.8916]], "relaxed_in": "r²SCAN", "starting_structure": "a guess, made by putting other elements into a structure that a learned potential had relaxed, and scaling its cell"}, "values": {"electron_mass_mₑ": 1.3, "electron_masses_by_direction_mₑ": {"at 6° from c": 0.8, "along b": 1.5, "at 6° from the normal to the bc plane": 3.3}, "electron_density_of_states_mass_mₑ": 1.5, "effective_density_of_conduction_states_at_300_K_per_cm3": 4.7e+19, "conduction_bottom_at": "zone-boundary point k = (0, 0, 0.5)", "distance_to_the_next_conduction_band_eV": 0.25, "hole_mass_mₑ": 2.9, "hole_masses_by_direction_mₑ": {"along b": 1.8, "at 25° from a": 3.2, "at 25° from the normal to the ab plane": 5.5}, "hole_density_of_states_mass_mₑ": 4.8, "effective_density_of_valence_states_at_300_K_per_cm3": 2.7e+20, "valence_top_at": "near k = (0, 0.5, 0.5)", "distance_to_the_next_valence_band_eV": 0.07}, "ground_state": {"method": "r²SCAN", "program": "dft", "energy_above_hull_meV_per_atom": 62, "magnetic_order": "none"}, "run_times": {"this_property": ["r²SCAN single point with band energies, 5 runs (13 atoms, 48 k-points): from 7 s (bands at 88 k-points) to 14 s (bands at 320 k-points) on 16 vCPUs (AMD EPYC), summing to 50 s.", "BoltzTraP2, band interpolation and Boltzmann transport (13 atoms, 7 bands, 597 irreducible k-points): 9 s on 4 vCPUs (Intel Xeon).", "Together these used 14 vCPU-minutes."]}}